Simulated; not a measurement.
{"formula": "La2GdSbO7", "space_group": "Imma", "property": "refractive index and optical absorption", "method": {"name": "r²SCAN by independent particles, moved to HSE06's gap, without excitons, local fields, phonons or spin–orbit coupling", "program": "dft", "known_error": "We have no test on magnets, and in our tests on 54 other crystals with direct gaps over 1.2 eV, it missed the refractive index measured below the gap by 3% on average."}, "notes": ["The remaining notes are on the crystal's structure and ground state.", "The gap in r²SCAN is typically 20 to 30% too narrow, by our tests.", "r²SCAN can choose the wrong magnetic order, or give one to a crystal that really has none."], "values": {"refractive_index_at_long_wavelengths": 1.96, "electronic_permittivity": 3.86, "refractive_index_at_589_nm": 2.0, "refractive_index_at_589_nm_by_polarisation": {"along a": 1.99, "along b": 2.01, "along c": 2.0}, "birefringence_at_long_wavelengths": 0.017, "birefringence_at_589_nm": 0.018, "abbe_number": 41, "onset_of_direct_absorption_at_1_per_μm_eV": 4.9, "onset_above_band_gap_eV": 0.51, "onset_of_direct_absorption_at_10_per_μm_eV": 5.74, "direct_absorption_at_589_nm_per_μm": 0, "efficiency_of_an_ideal_solar_cell_0.5_μm_thick_by_direct_absorption_percent": 0.0}, "structure": {"cell": {"a": 7.663, "b": 7.784, "c": 10.943}, "sites": [["La", "4a", 0, 0, 0], ["La", "4c", 0.25, 0.25, 0.25], ["Gd", "4d", 0.25, 0.25, 0.75], ["Sb", "4b", 0, 0, 0.5], ["O", "4e", 0, 0.25, 0.13], ["O", "4e", 0, 0.25, 0.4477], ["O", "4e", 0, 0.25, 0.861], ["O", "16j", 0.1897, 0.0216, 0.6228]], "relaxed_in": "r²SCAN", "starting_structure": "a guess, made by putting other elements into another crystal's structure, and relaxing or resizing it with learned potentials"}, "ground_state": {"method": "r²SCAN", "program": "dft", "energy_above_hull_meV_per_atom": 4, "magnetic_order": "antiferromagnetic"}, "notes_on_the_results": {"notes": ["Every transition is moved up by 1.08 eV, which makes the least direct gap 4.54 eV, as in HSE06. The band gap in HSE06 is 4.38 eV, and without phonons nothing is absorbed between the two.", "The transition across r²SCAN's least direct gap, at Γ, is weak: its Kane energy 2|p|²/m is 0.32 eV, as a mean over polarisations (0.90 along a, 0.00 along b and 0.05 along c). The first transition at that point whose mean Kane energy is 1 eV or more lies 2.62 eV higher.", "Direct absorption that is under 1 per μm, but can still matter in a thick piece, begins at the least direct gap of 4.54 eV.", "Some polarisation reaches 1 per μm at 4.67 eV, and at 5.16 eV all of them do, a spread of 0.49 eV. By axis, it is first reached at 4.67 eV along a, 4.86 eV along b and 5.16 eV along c.", "Up to 12 eV, the mean ε₂, smoothed by 0.1 eV, has a peak of 5.5 at 9.9 eV.", "In a magnet one shift for all transitions is crude, and those within an ion's own shell, which colour many such crystals, are missing. If p, d or f levels of Sb form a band edge, spin–orbit coupling mixes them, which can brighten a weak or forbidden transition, though not one that parity forbids, and can shrink the spread between polarisations. r²SCAN misplaces the f levels of La and Gd, so the transitions from or to them are unreliable.", "The onsets share the error of HSE06's gap. In our tests on crystals other than halides to which it gave 4 to 6 eV, HSE06 missed 14 measured band gaps by 0.4 eV on average, nearly always too narrow, and 28 edges of absorption by as much, either way."]}, "run_times": {"this_property": ["HSE06 single point with band energies (22 atoms, 16 k-points, bands at 2 k-points, spin-polarised): 18 s on 16 vCPUs (AMD EPYC).", "r²SCAN single point with independent-particle optics (22 atoms, 5×5×5 k-mesh, 238 bands, k·p interpolation between the k-points, spin-polarised): 2.3 min on 16 vCPUs (Intel Xeon).", "r²SCAN single point with independent-particle optics (22 atoms, 5×5×5 k-mesh, 1 k-point for the optics, 108 empty bands, spin-polarised): 2.3 min on 16 vCPUs (Intel Xeon).", "Together these used 78 vCPU-minutes."]}}